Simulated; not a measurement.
{"series": "Clusters of 5 atoms on monolayer 1T-PtSe₂", "what_changes": "the metal", "about": "These values are gathered from the members' own records, and the series may have further members that aren't given here. A pair of members is compared in the methods that have both. The methods disagree on it if two put it in opposite orders, each by more than any stated margin, and it's otherwise too close to tell if one is within that margin. Signs are counted likewise. A percentage is null where the mean size is within the margin. Agreement between methods doesn't show that they're right.", "quantities": [{"quantity": "heaped less flat, for the whole cluster (positive if flat is lower), in eV", "methods_and_checks": ["Slab DFT in our DFT code, on the lowest flat and heaped clusters that a search with learned potentials and DFT found. Each semilocal method relaxed those, and any hybrid's or VASP's values are single points. A positive binding is a gain. One that breaks or much stretches a bond of the slab counts as reacted, and is used only where no other was found, or where most clusters react. A cluster is heaped if an atom sits on top of others, or stands over 1.2 Å above one and clearly further from the slab, so an upright one counts. Any other is called flat, and can be tilted, puckered or even three-dimensional. Either may be a saddle. This method missed our own marks against measurements. In r²SCAN+rVV10, dimers' binding on metals had a median error of 47% (0.09 eV; always guessing the measured median gives 34%), too strong in 6 of 14, with the right sign in 10 of 11 changes over 0.1 eV. Lone atoms' binding, nearly all on metals, had a median error of 26% (0.53 eV; always guessing the measured median gives 15%), too strong in 21 of 26, with the right sign in 48 of 62 changes over 0.1 eV. Whether the flat cluster of six is the lower gave the observed wetting in 50 of 59 pairs, and wrongly said 'wets' in 9 and 'does not wet' in 0, while guessing that metals alone are wetted gets 50. No nitride, silica or passivated face was among these. The search can miss a form's lowest cluster, and the slab, its mesh or a sheet's cell can be too small. A search of twice the effort from another seed, on 25 random pairs whose surface mostly stays intact, ended over 0.1 eV lower for 8 of 129 structures and as much higher for 1 (by at most 1.2 eV, or 11% of that one's binding against free atoms). It found 6 forms that the first hadn't, and missed 3. With a denser mesh (and a metal one layer thicker) or a wider sheet, the binding per atom of 12 clusters of four against free atoms moved by at most 0.09 eV (2%). Heaped less flat moved by at most 0.11 eV (10% of its mean size), but for one case whose new search missed the lowest heap, by 2.0 eV."], "members": [{"member": "Al", "note": "Its flat form's atoms differ in height by 1.0 Å, so that form isn't a level layer. A reacted structure lies 6.3 eV lower in r²SCAN+rVV10. Its own record lists doubts.", "r²SCAN+rVV10": -0.02, "PBEsol": -0.04, "rev-vdW-DF2": 0.04}, {"member": "Au", "note": "Its flat form's atoms differ in height by 1.0 Å, so that form isn't a level layer.", "r²SCAN+rVV10": 0.0, "PBEsol": 0.03, "rev-vdW-DF2": -0.02}, {"member": "Bi", "note": "Its own record lists doubts.", "r²SCAN+rVV10": -1.09, "PBEsol": -1.03, "rev-vdW-DF2": -0.9}, {"member": "Co", "note": "Its flat form's atoms differ in height by 1.6 Å, so that form isn't a level layer. A reacted structure lies 6.1 eV lower in r²SCAN+rVV10. Its own record lists doubts.", "r²SCAN+rVV10": 0.07, "PBEsol": 0.15}, {"member": "Cu", "note": "Its flat form's atoms differ in height by 0.8 Å, so that form isn't a level layer. Its own record lists doubts.", "r²SCAN+rVV10": 0.09, "PBEsol": 0.14, "rev-vdW-DF2": 0.04}, {"member": "Fe", "note": "Its flat form's atoms differ in height by 1.5 Å, so that form isn't a level layer. A reacted structure lies 6.6 eV lower in r²SCAN+rVV10. Its own record lists doubts.", "r²SCAN+rVV10": -0.27, "PBEsol": -0.33, "rev-vdW-DF2": -0.28}, {"member": "In", "note": "Its own record lists doubts.", "r²SCAN+rVV10": 0.42, "PBEsol": 0.4, "rev-vdW-DF2": 0.47}, {"member": "Ir", "note": "A reacted structure lies 2.0 eV lower in r²SCAN+rVV10. Its own record lists doubts.", "r²SCAN+rVV10": -1.25, "PBEsol": -1.5, "rev-vdW-DF2": -1.2}, {"member": "Mg", "note": "Its flat form's atoms differ in height by 1.9 Å, so that form isn't a level layer. A reacted structure lies 6.0 eV lower in r²SCAN+rVV10. Its own record lists doubts.", "r²SCAN+rVV10": 0.03, "PBEsol": 0.15}, {"member": "Mo", "note": "Its flat form's atoms differ in height by 1.4 Å, so that form isn't a level layer. A reacted structure lies 8.3 eV lower in r²SCAN+rVV10. Its own record lists doubts.", "r²SCAN+rVV10": -1.11, "PBEsol": -1.12, "rev-vdW-DF2": -1.17}, {"member": "Ni", "note": "Its flat form's atoms differ in height by 1.6 Å, so that form isn't a level layer. A reacted structure lies 5.3 eV lower in r²SCAN+rVV10. Its own record lists doubts.", "r²SCAN+rVV10": 0.02, "rev-vdW-DF2": 0.11}, {"member": "Pd", "note": "A reacted structure lies 1.9 eV lower in r²SCAN+rVV10. Its own record lists doubts.", "r²SCAN+rVV10": 0.11, "PBEsol": 0.13, "rev-vdW-DF2": 0.07}, {"member": "Pt", "note": "Its own record lists doubts.", "r²SCAN+rVV10": -0.78, "PBEsol": -0.63, "rev-vdW-DF2": -0.66}, {"member": "Re", "note": "Its flat form's atoms differ in height by 1.1 Å, so that form isn't a level layer. A reacted structure lies 6.1 eV lower in r²SCAN+rVV10. Its own record lists doubts.", "r²SCAN+rVV10": -1.62, "PBEsol": -1.99, "rev-vdW-DF2": -1.73}, {"member": "Rh", "note": "Its flat form's atoms differ in height by 1.1 Å, so that form isn't a level layer. A reacted structure lies 2.6 eV lower in r²SCAN+rVV10. Its own record lists doubts.", "r²SCAN+rVV10": -0.84, "PBEsol": -0.5, "rev-vdW-DF2": -0.56}, {"member": "Ru", "note": "Its flat form's atoms differ in height by 1.5 Å, so that form isn't a level layer. A reacted structure lies 3.7 eV lower in r²SCAN+rVV10. Its own record lists doubts.", "r²SCAN+rVV10": -0.78, "PBEsol": -0.84, "rev-vdW-DF2": -0.67}, {"member": "Sb", "note": "Its flat form's atoms differ in height by 1.1 Å, so that form isn't a level layer. Its own record lists doubts.", "r²SCAN+rVV10": -1.01, "PBEsol": -0.9, "rev-vdW-DF2": -0.8}, {"member": "Sn", "note": "Its own record lists doubts.", "r²SCAN+rVV10": -0.19, "PBEsol": -0.37, "rev-vdW-DF2": -0.22}, {"member": "W", "note": "Its flat form's atoms differ in height by 1.3 Å, so that form isn't a level layer. A reacted structure lies 9.4 eV lower in r²SCAN+rVV10. Its own record lists doubts.", "r²SCAN+rVV10": -1.97}, {"member": "Zn", "note": "Its flat form's atoms differ in height by 1.1 Å, so that form isn't a level layer. Its own record lists doubts.", "r²SCAN+rVV10": 0.17, "PBEsol": 0.17, "rev-vdW-DF2": 0.27}], "agreement": {"margin": 0.05, "all methods": {"on_each_member's_sign": {"agree": 14, "disagree": 0, "too_close_to_tell": 5}, "on_each_pair's_order": {"agree": 144, "disagree": 4, "too_close_to_tell": 21}}, "PBEsol against r²SCAN+rVV10": {"on_each_member's_sign": {"agree": 15, "disagree": 0, "too_close_to_tell": 3}, "on_each_pair's_order": {"agree": 135, "disagree": 2, "too_close_to_tell": 16}, "mean_difference": -0.000556, "mean_absolute_difference_as_percent_of_the_mean_size": 19.6, "mean_absolute_difference_in_changes_between_members_as_percent_of_their_mean_size": 24.5}, "rev-vdW-DF2 against r²SCAN+rVV10": {"on_each_member's_sign": {"agree": 13, "disagree": 0, "too_close_to_tell": 4}, "on_each_pair's_order": {"agree": 123, "disagree": 3, "too_close_to_tell": 10}, "mean_difference": 0.0553, "mean_absolute_difference_as_percent_of_the_mean_size": 16.2, "mean_absolute_difference_in_changes_between_members_as_percent_of_their_mean_size": 17.4}}}, {"quantity": "binding per atom, against lone adatoms, in eV", "methods_and_checks": ["Slab DFT in our DFT code, on the lowest flat and heaped clusters that a search with learned potentials and DFT found. Each semilocal method relaxed those, and any hybrid's or VASP's values are single points. A positive binding is a gain. One that breaks or much stretches a bond of the slab counts as reacted, and is used only where no other was found, or where most clusters react. A cluster is heaped if an atom sits on top of others, or stands over 1.2 Å above one and clearly further from the slab, so an upright one counts. Any other is called flat, and can be tilted, puckered or even three-dimensional. Either may be a saddle. This method missed our own marks against measurements. In r²SCAN+rVV10, dimers' binding on metals had a median error of 47% (0.09 eV; always guessing the measured median gives 34%), too strong in 6 of 14, with the right sign in 10 of 11 changes over 0.1 eV. Lone atoms' binding, nearly all on metals, had a median error of 26% (0.53 eV; always guessing the measured median gives 15%), too strong in 21 of 26, with the right sign in 48 of 62 changes over 0.1 eV. Whether the flat cluster of six is the lower gave the observed wetting in 50 of 59 pairs, and wrongly said 'wets' in 9 and 'does not wet' in 0, while guessing that metals alone are wetted gets 50. No nitride, silica or passivated face was among these. The search can miss a form's lowest cluster, and the slab, its mesh or a sheet's cell can be too small. A search of twice the effort from another seed, on 25 random pairs whose surface mostly stays intact, ended over 0.1 eV lower for 8 of 129 structures and as much higher for 1 (by at most 1.2 eV, or 11% of that one's binding against free atoms). It found 6 forms that the first hadn't, and missed 3. With a denser mesh (and a metal one layer thicker) or a wider sheet, the binding per atom of 12 clusters of four against free atoms moved by at most 0.09 eV (2%). Heaped less flat moved by at most 0.11 eV (10% of its mean size), but for one case whose new search missed the lowest heap, by 2.0 eV."], "members": [{"member": "Al", "note": "Its flat form's atoms differ in height by 1.0 Å, so that form isn't a level layer. A reacted structure lies 6.3 eV lower in r²SCAN+rVV10. Its own record lists doubts.", "r²SCAN+rVV10": 0.51, "PBEsol": 0.4, "rev-vdW-DF2": 0.32}, {"member": "Au", "note": "Its flat form's atoms differ in height by 1.0 Å, so that form isn't a level layer.", "r²SCAN+rVV10": 0.94, "PBEsol": 0.84, "rev-vdW-DF2": 0.79}, {"member": "Bi", "note": "Its own record lists doubts.", "r²SCAN+rVV10": 1.47, "PBEsol": 1.59, "rev-vdW-DF2": 1.52}, {"member": "Co", "note": "Its flat form's atoms differ in height by 1.6 Å, so that form isn't a level layer. A reacted structure lies 6.1 eV lower in r²SCAN+rVV10. Its own record lists doubts.", "r²SCAN+rVV10": 0.37}, {"member": "Cu", "note": "Its flat form's atoms differ in height by 0.8 Å, so that form isn't a level layer. Its own record lists doubts.", "r²SCAN+rVV10": 0.53, "PBEsol": 0.53, "rev-vdW-DF2": 0.52}, {"member": "Fe", "note": "Its flat form's atoms differ in height by 1.5 Å, so that form isn't a level layer. A reacted structure lies 6.6 eV lower in r²SCAN+rVV10. Its own record lists doubts.", "r²SCAN+rVV10": 0.79, "PBEsol": 0.84, "rev-vdW-DF2": 0.82}, {"member": "In", "note": "Its own record lists doubts.", "r²SCAN+rVV10": 0.18, "PBEsol": 0.18, "rev-vdW-DF2": 0.1}, {"member": "Ir", "note": "A reacted structure lies 2.0 eV lower in r²SCAN+rVV10. Its own record lists doubts.", "r²SCAN+rVV10": 1.92, "PBEsol": 1.91, "rev-vdW-DF2": 1.79}, {"member": "Mg", "note": "Its flat form's atoms differ in height by 1.9 Å, so that form isn't a level layer. A reacted structure lies 6.0 eV lower in r²SCAN+rVV10. Its own record lists doubts.", "r²SCAN+rVV10": 0.25, "PBEsol": 0.18, "rev-vdW-DF2": 0.11}, {"member": "Mn", "note": "Its flat form's atoms differ in height by 1.6 Å, so that form isn't a level layer. A reacted structure lies 6.9 eV lower in r²SCAN+rVV10. In PBEsol its lone adatom is another, from a wider search. Its own record lists doubts.", "r²SCAN+rVV10": 0.43, "PBEsol": 0.18, "rev-vdW-DF2": 0.44}, {"member": "Mo", "note": "Its flat form's atoms differ in height by 1.4 Å, so that form isn't a level layer. A reacted structure lies 8.3 eV lower in r²SCAN+rVV10. Its own record lists doubts.", "r²SCAN+rVV10": 1.66, "PBEsol": 1.93, "rev-vdW-DF2": 1.86}, {"member": "Ni", "note": "Its flat form's atoms differ in height by 1.6 Å, so that form isn't a level layer. A reacted structure lies 5.3 eV lower in r²SCAN+rVV10. Its own record lists doubts.", "r²SCAN+rVV10": 0.35, "PBEsol": 0.26, "rev-vdW-DF2": 0.33}, {"member": "Pd", "note": "A reacted structure lies 1.9 eV lower in r²SCAN+rVV10. Its own record lists doubts.", "r²SCAN+rVV10": 0.35, "PBEsol": 0.34, "rev-vdW-DF2": 0.31}, {"member": "Pt", "note": "Its own record lists doubts.", "r²SCAN+rVV10": 1.08, "PBEsol": 0.88, "rev-vdW-DF2": 0.93}, {"member": "Re", "note": "Its flat form's atoms differ in height by 1.1 Å, so that form isn't a level layer. A reacted structure lies 6.1 eV lower in r²SCAN+rVV10. Its own record lists doubts.", "r²SCAN+rVV10": 2.38, "PBEsol": 2.53, "rev-vdW-DF2": 2.43}, {"member": "Rh", "note": "Its flat form's atoms differ in height by 1.1 Å, so that form isn't a level layer. A reacted structure lies 2.6 eV lower in r²SCAN+rVV10. Its own record lists doubts.", "r²SCAN+rVV10": 0.72, "PBEsol": 0.71, "rev-vdW-DF2": 0.67}, {"member": "Ru", "note": "Its flat form's atoms differ in height by 1.5 Å, so that form isn't a level layer. A reacted structure lies 3.7 eV lower in r²SCAN+rVV10. Its own record lists doubts.", "r²SCAN+rVV10": 0.94, "PBEsol": 1.06, "rev-vdW-DF2": 1.0}, {"member": "Sb", "note": "Its flat form's atoms differ in height by 1.1 Å, so that form isn't a level layer. Its own record lists doubts.", "r²SCAN+rVV10": 1.7, "PBEsol": 1.73, "rev-vdW-DF2": 1.67}, {"member": "Sn", "note": "Its own record lists doubts.", "r²SCAN+rVV10": 1.09, "PBEsol": 0.97, "rev-vdW-DF2": 0.9}, {"member": "W", "note": "The lone adatom has reacted with the surface and this cluster hasn't, so its bindings against lone adatoms include the cost of undoing that, and don't say how atoms bind when they meet on the intact surface. Its flat form's atoms differ in height by 1.3 Å, so that form isn't a level layer. A reacted structure lies 9.4 eV lower in r²SCAN+rVV10. Its own record lists doubts.", "r²SCAN+rVV10": -1.6}, {"member": "Zn", "note": "Its flat form's atoms differ in height by 1.1 Å, so that form isn't a level layer. Its own record lists doubts.", "r²SCAN+rVV10": 0.36, "PBEsol": 0.32, "rev-vdW-DF2": 0.23}], "agreement": {"margin": 0.04, "all methods": {"on_each_member's_sign": {"agree": 19, "disagree": 0}, "on_each_pair's_order": {"agree": 149, "disagree": 8, "too_close_to_tell": 14}}, "PBEsol against r²SCAN+rVV10": {"on_each_member's_sign": {"agree": 19, "disagree": 0}, "on_each_pair's_order": {"agree": 152, "disagree": 5, "too_close_to_tell": 14}, "mean_difference": -0.0142, "mean_absolute_difference_as_percent_of_the_mean_size": 9.9, "mean_absolute_difference_in_changes_between_members_as_percent_of_their_mean_size": 19.6}, "rev-vdW-DF2 against r²SCAN+rVV10": {"on_each_member's_sign": {"agree": 19, "disagree": 0}, "on_each_pair's_order": {"agree": 156, "disagree": 4, "too_close_to_tell": 11}, "mean_difference": -0.0479, "mean_absolute_difference_as_percent_of_the_mean_size": 9.7, "mean_absolute_difference_in_changes_between_members_as_percent_of_their_mean_size": 16.3}}}, {"quantity": "energy per atom over the bulk metal, in eV", "methods_and_checks": ["Slab DFT in our DFT code, on the lowest flat and heaped clusters that a search with learned potentials and DFT found. Each semilocal method relaxed those, and any hybrid's or VASP's values are single points. A positive binding is a gain. One that breaks or much stretches a bond of the slab counts as reacted, and is used only where no other was found, or where most clusters react. A cluster is heaped if an atom sits on top of others, or stands over 1.2 Å above one and clearly further from the slab, so an upright one counts. Any other is called flat, and can be tilted, puckered or even three-dimensional. Either may be a saddle. This method missed our own marks against measurements. In r²SCAN+rVV10, dimers' binding on metals had a median error of 47% (0.09 eV; always guessing the measured median gives 34%), too strong in 6 of 14, with the right sign in 10 of 11 changes over 0.1 eV. Lone atoms' binding, nearly all on metals, had a median error of 26% (0.53 eV; always guessing the measured median gives 15%), too strong in 21 of 26, with the right sign in 48 of 62 changes over 0.1 eV. Whether the flat cluster of six is the lower gave the observed wetting in 50 of 59 pairs, and wrongly said 'wets' in 9 and 'does not wet' in 0, while guessing that metals alone are wetted gets 50. No nitride, silica or passivated face was among these. The search can miss a form's lowest cluster, and the slab, its mesh or a sheet's cell can be too small. A search of twice the effort from another seed, on 25 random pairs whose surface mostly stays intact, ended over 0.1 eV lower for 8 of 129 structures and as much higher for 1 (by at most 1.2 eV, or 11% of that one's binding against free atoms). It found 6 forms that the first hadn't, and missed 3. With a denser mesh (and a metal one layer thicker) or a wider sheet, the binding per atom of 12 clusters of four against free atoms moved by at most 0.09 eV (2%). Heaped less flat moved by at most 0.11 eV (10% of its mean size), but for one case whose new search missed the lowest heap, by 2.0 eV."], "members": [{"member": "Al", "note": "Its flat form's atoms differ in height by 1.0 Å, so that form isn't a level layer. A reacted structure lies 6.3 eV lower in r²SCAN+rVV10. Its own record lists doubts.", "r²SCAN+rVV10": 1.21, "PBEsol": 1.16, "rev-vdW-DF2": 0.99}, {"member": "Au", "note": "Its flat form's atoms differ in height by 1.0 Å, so that form isn't a level layer.", "r²SCAN+rVV10": 1.32, "PBEsol": 1.2, "rev-vdW-DF2": 1.1}, {"member": "Co", "note": "Its flat form's atoms differ in height by 1.6 Å, so that form isn't a level layer. A reacted structure lies 6.1 eV lower in r²SCAN+rVV10. Its own record lists doubts.", "r²SCAN+rVV10": 1.99, "PBEsol": 2.03}, {"member": "Cu", "note": "Its flat form's atoms differ in height by 0.8 Å, so that form isn't a level layer. Its own record lists doubts.", "r²SCAN+rVV10": 1.47, "PBEsol": 1.39, "rev-vdW-DF2": 1.26}, {"member": "Fe", "note": "Its flat form's atoms differ in height by 1.5 Å, so that form isn't a level layer. A reacted structure lies 6.6 eV lower in r²SCAN+rVV10. Its own record lists doubts.", "r²SCAN+rVV10": 1.92, "PBEsol": 1.98, "rev-vdW-DF2": 1.87}, {"member": "Ir", "note": "A reacted structure lies 2.0 eV lower in r²SCAN+rVV10. Its own record lists doubts.", "r²SCAN+rVV10": 2.78, "PBEsol": 2.7, "rev-vdW-DF2": 2.61}, {"member": "Mg", "note": "Its flat form's atoms differ in height by 1.9 Å, so that form isn't a level layer. A reacted structure lies 6.0 eV lower in r²SCAN+rVV10. Its own record lists doubts.", "r²SCAN+rVV10": 0.58, "PBEsol": 0.57, "rev-vdW-DF2": 0.45}, {"member": "Mo", "note": "Its flat form's atoms differ in height by 1.4 Å, so that form isn't a level layer. A reacted structure lies 8.3 eV lower in r²SCAN+rVV10. Its own record lists doubts.", "r²SCAN+rVV10": 2.7, "PBEsol": 2.68, "rev-vdW-DF2": 2.58}, {"member": "Ni", "note": "Its flat form's atoms differ in height by 1.6 Å, so that form isn't a level layer. A reacted structure lies 5.3 eV lower in r²SCAN+rVV10. Its own record lists doubts.", "r²SCAN+rVV10": 1.79, "PBEsol": 1.63, "rev-vdW-DF2": 1.6}, {"member": "Pd", "note": "A reacted structure lies 1.9 eV lower in r²SCAN+rVV10. Its own record lists doubts.", "r²SCAN+rVV10": 1.37, "PBEsol": 1.26, "rev-vdW-DF2": 1.26}, {"member": "Pt", "note": "Its own record lists doubts.", "r²SCAN+rVV10": 1.91, "PBEsol": 1.87, "rev-vdW-DF2": 1.76}, {"member": "Re", "note": "Its flat form's atoms differ in height by 1.1 Å, so that form isn't a level layer. A reacted structure lies 6.1 eV lower in r²SCAN+rVV10. Its own record lists doubts.", "r²SCAN+rVV10": 3.39, "PBEsol": 3.25, "rev-vdW-DF2": 3.15}, {"member": "Rh", "note": "Its flat form's atoms differ in height by 1.1 Å, so that form isn't a level layer. A reacted structure lies 2.6 eV lower in r²SCAN+rVV10. Its own record lists doubts.", "r²SCAN+rVV10": 2.07, "PBEsol": 2.05, "rev-vdW-DF2": 2.0}, {"member": "Ru", "note": "Its flat form's atoms differ in height by 1.5 Å, so that form isn't a level layer. A reacted structure lies 3.7 eV lower in r²SCAN+rVV10. Its own record lists doubts.", "r²SCAN+rVV10": 2.7, "PBEsol": 2.74, "rev-vdW-DF2": 2.66}, {"member": "W", "note": "Its flat form's atoms differ in height by 1.3 Å, so that form isn't a level layer. A reacted structure lies 9.4 eV lower in r²SCAN+rVV10. Its own record lists doubts.", "r²SCAN+rVV10": 3.41}, {"member": "Zn", "note": "Its flat form's atoms differ in height by 1.1 Å, so that form isn't a level layer. Its own record lists doubts.", "r²SCAN+rVV10": 0.99, "PBEsol": 0.89, "rev-vdW-DF2": 0.69}], "agreement": {"margin": 0.04, "all methods": {"on_each_member's_sign": {"agree": 15, "disagree": 0}, "on_each_pair's_order": {"agree": 98, "disagree": 1, "too_close_to_tell": 6}}, "PBEsol against r²SCAN+rVV10": {"on_each_member's_sign": {"agree": 15, "disagree": 0}, "on_each_pair's_order": {"agree": 99, "disagree": 0, "too_close_to_tell": 6}, "mean_difference": -0.0527, "mean_absolute_difference_as_percent_of_the_mean_size": 3.8, "mean_absolute_difference_in_changes_between_members_as_percent_of_their_mean_size": 9.0}, "rev-vdW-DF2 against r²SCAN+rVV10": {"on_each_member's_sign": {"agree": 14, "disagree": 0}, "on_each_pair's_order": {"agree": 86, "disagree": 1, "too_close_to_tell": 4}, "mean_difference": -0.159, "mean_absolute_difference_as_percent_of_the_mean_size": 8.5, "mean_absolute_difference_in_changes_between_members_as_percent_of_their_mean_size": 9.8}}}]}